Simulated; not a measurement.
{"formula": "Y6Ir5Al7", "space_group": "P6_3/mcm", "property": "plasma frequency and Fermi velocity", "method": {"name": "r²SCAN", "program": "The DFT code and BoltzTraP2 26.3.1", "known_error": "In our tests on 28 metals, its plasma frequencies missed the measured ones by 13% in the median and were mostly too high, most of all in the magnets Fe and FeSn, at 1.7 and 2.6 times the measured."}, "notes": ["BoltzTraP2 interpolated the bands from 504 irreducible k-points. The sums over the Fermi surface are at 300 K, without spin–orbit coupling. The plasma frequency is Drude's, unscreened. All electrons are taken to have one mean free path λ, which isn't calculated. Correlations that make electrons heavier are left out."], "values": {"plasma_frequency_eV": 1.67, "rms_fermi_velocity_1e5_m_per_s": 2.13, "resistivity_times_mean_free_path_1e-16_ohm_m2": 40.5, "lowest_plasma_frequency_eV": 1.52, "highest_plasma_frequency_eV": 1.95, "resistivity_times_mean_free_path_along_best_axis_1e-16_ohm_m2": 30.8, "resistivity_times_mean_free_path_along_worst_axis_1e-16_ohm_m2": 48.0}, "structure": {"cell": {"a": 9.468, "c": 8.526}, "sites": [["Y", "12k", 0.3263, 0, 0.0566], ["Ir", "4d", "1/3", "2/3", 0], ["Ir", "6g", 0.8251, 0, 0.25], ["Al", "2b", 0, 0, 0], ["Al", "12j", 0.1701, 0.6716, 0.25]], "relaxed_in": "r²SCAN", "starting_structure": "a guess, made by putting other elements into another crystal's structure, and relaxing or resizing it with learned potentials"}, "ground_state": {"method": "r²SCAN", "program": "dft", "energy_above_hull_meV_per_atom": 0, "magnetic_order": "none"}, "notes_on_the_results": {"notes": ["The plasma frequency is 1.52 eV in the ab plane and 1.95 along c, with a root mean square of 1.67. On their own k-mesh, these sums have 0.44 states per eV and atom at the Fermi level.", "The resistivity times λ is 48.0 × 10⁻¹⁶ Ω m² in the ab plane and 30.8 along c, with a harmonic mean of 40.5."]}, "run_times": {"this_property": ["r²SCAN single point with band energies, 9 runs (36 atoms, 5×5×5 k-mesh): from 25 s (bands at 20 k-points) to 5.8 min (bands at 320 k-points) on 16 vCPUs, summing to 18 min.", "BoltzTraP2, band interpolation and Boltzmann transport, 5 runs (36 atoms): from 3 s (13 bands, 20 irreducible k-points) to 9 s (14 bands, 504 irreducible k-points) on 4 vCPUs (AMD EPYC), summing to 22 s.", "Together these used 4.9 vCPU-hours."]}}